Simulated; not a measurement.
{"film": "amorphous In–Ga–Zn oxide (In:Ga:Zn = 4:2:3)", "defect": "one added O", "series": "Added O atoms in amorphous In–Ga–Zn oxide (In:Ga:Zn = 4:2:3), from site to site", "method": "Plane-wave PAW DFT in our DFT code, at the one k-point (¼, ¼, ¼) and at the film's own fixed lattice. r²SCAN found the structures, with the middle of a smooth cutoff at 330 eV in the searches and then at 540 eV. HSE06, DD-PBE0 and HISS are single points at those structures, at 510 eV. DD-PBE0 has 1/ε∞ = 0.267 of exact exchange, by the film's calculated ε∞, and HISS is a double range-separated hybrid. An even number of electrons was relaxed without spin, and then tested for a lower magnetic state in r²SCAN, but in the hybrids only at a peroxide's saddles with a narrow gap. \"HSE06, relaxed\" is no single point, but has each structure converged again in HSE06. At each charge DFT relaxed starting structures about the site. Where a first round of those gave a form of the wanted sort, with an even number of electrons, a learned potential proposed more. The lowest form of that sort was taken, which needn't be the lowest in the cell. Where hops were searched, it then settled, step by step, into any lower minimum that it reaches with its charge kept, either over less than 0.2 eV or, if that minimum is no hop away, by a way no higher than its lowest hop. The film wasn't annealed about it. At −2 the added O is an oxide ion like the rest, and is taken to be the one that is left over when all O are matched to the perfect film's sites by the least movement. At 0 two O are bonded, as a peroxide. The first starts lay within about 3.5 Å of the chosen O, and were followed wherever they relaxed to. The charge −1, which has one hole within 4.2 Å of the added O, was searched from their forms. A single hole counts as trapped if two atoms have at least 0.45 of its spin in r²SCAN, by Hirshfeld's moments. r²SCAN tends to spread a hole, and to distort the film too little about it. It may find none where a hybrid would, and the hybrids' single points may bind one too weakly. That, or a missed form, would make the correlation energy U too low. So a hole was also relaxed in HSE06 directly, with the metals pushed back from one O near the defect, and the spin set there. It began from r²SCAN's lowest minimum, or from the form with no hole, and r²SCAN's starts may include its result. In \"HSE06, relaxed\", levels and comparisons between sites take the lower of the two forms, unless that hole went over 4.2 Å away. Where it's over 0.1 eV the lower, those comparisons leave out the other methods' values that involve this charge, as a film's means always do. They leave out those values in every method where HSE06's hole didn't stay at the defect, and r²SCAN's lies over 0.2 eV above one that spread or went elsewhere. A hop moves the defect by over 1.5 Å, or changes which anions are bonded to each other. It keeps its charge all the way, and in r²SCAN has a barrier back of at least 0.15 eV. Ways on which the charge leaves for a band weren't aimed at, and don't count. An oxide ion often moves by pushing on the next, so any O within 3 Å of it may make that move. But where the spare's own place moves no more than 1.5 Å, it's called a rearrangement, and isn't ranked among the ion's hops. A peroxide's paths were searched without spin, so a lower one on which its two holes part would be missed. A hop's barrier is r²SCAN's highest saddle over the start, with no zero-point energy or correction for images. Where it has several, those within 0.1 eV of that one were tested too, and some lower ones, as where its prefactor is large. So was every saddle at which a peroxide's bond is over 1.6 Å long, or shared with a third O, as the hybrids raise those. Its rate adds the waiting time over any of them that lengthens the wait by a quarter or more in some method. An untested one may still be the slowest. A rate is along that one way, and counts no time in any minimum but the start. A hop's end may fall further. A single hop may be undone, so these aren't the activation energies of diffusion. Climbing-image nudged elastic bands (NEBs) ran towards the likeliest neighbouring minima. A saddle was sought at each hump, and any that converged was relaxed down both sides, until saddles, or NEBs with no hump, joined the two ends, or a few rounds had run. The lowest hops found are given, with each sort of end in turn. Rates are from harmonic transition-state theory with quantum modes and no thermal expansion, times Skodje and Truhlar's tunnelling factor for a parabolic barrier. A prefactor is one saddle's rate divided by exp(−barrier/kT), so it includes the zero-point energy, which the barrier leaves out. Every method's rate has r²SCAN's prefactor, in which any other mode within 15 cm⁻¹ of zero counts as 15. The modes are the whole cell's, at the lower cutoff. Structures and charges are r²SCAN's. A way that was still unjoined after a few rounds of NEBs was dropped, unless those put it under every joined hop, in which case more were run. In, Ga and Zn count as bonded to O, F or N within 2.65, 2.35 and 2.5 Å, and to Cl within 0.35 more. Two anions are bonded within 2.1 Å, or 2.3 with Cl. A metal's count of O leaves out an added O₂. Its bond to O is broken or made if it passes that length by 0.15 Å on both sides.", "film's_making": "The film is modelled by 6 cubic, periodic and stoichiometric cells of 168 atoms, with no surface and no hydrogen of their own. A learned potential cooled each from a melt, at 10 K/ps from 1,900 to 700 K, at no pressure. 2 more of this film's cells were dropped for beginning to crystallise. r²SCAN relaxed the cells to zero pressure, though a cube keeps a shear stress of about 1 GPa, and aged them: it put a vacancy (neutral, and +2) or a proton at each O, or a hydride beside each metal atom, relaxed, undid that and relaxed again, and kept any form that was over 0.04 eV lower with no O–O or metal–metal bond. A wider search can still find lower ones. A sputtered or ALD film isn't made so, and its structure may differ.", "known_errors": "At 14 sites of seven such defects in two compositions, r²SCAN's search was repeated with about twice the starts and paths. Two, of F and Cl in an O's place, found lower starts and hadn't ended. Of the others' 14 lowest barriers, eight stayed within 0.05 eV, and six fell, by 3 to 23%, so a lower hop is often missed. Converged again in cells four times as large, in r²SCAN at the lower cutoff, 13 barriers moved by 0.06 eV (root mean square; 4% of their mean), and one of them by about 20%. Another, which moves 26 atoms, didn't converge there. At the same structures, 94 r²SCAN barriers, none of them O₂'s, differed in VASP by 0.05 eV (root mean square; 4% of their mean), and the oxide ion's by 9%. Against the RPA at the same structures, 131 barriers of F, Cl, N₂ and the oxide ion differed by 8% in r²SCAN, 4% in HSE06, 5% in DD-PBE0 and 14% in HISS (root mean squares, over their mean of 1.3 eV). But 31 of a peroxide were on average 5% under the RPA's in r²SCAN, and 28% over it in HSE06, 33% in DD-PBE0 and 55% in HISS. These defects' prefactors weren't tested, and nor was the harmonic approximation.", "lab_check": "We know of no measured barrier or rate that is surely this defect's, so these values are unchecked.", "cell": {"atoms": "In32 Ga16 Zn24 O96", "side_Å": 12.91, "film's_density_g/cm³": 6.04}, "site": "cell 5, site 72, an O that was chosen at random, apart from its cell's others", "charges": [{"charge": "−2", "start": {"it_is": "an oxide ion", "its_anions": [{"atom": "O", "its_metals_(and_how_many_O_each_has)": "Zn at 1.93 Å (4 O), In at 2.11 Å (6 O), In at 2.20 Å (6 O), In at 2.55 Å (6 O)", "Bader_charge_e": -1.3}]}, "other_charges'_lowest_forms,_with_electrons_at_the_conduction_edge": {"0": {"away_Å": 5.1, "over_this_start,_with_that_move_but_no_barrier_eV": {"r²SCAN": 0.89, "HSE06": 1.26, "DD-PBE0": 2.01, "HISS": 2.16, "HSE06, relaxed": 1.33}}, "−1": {"away_Å": 0.3, "over_this_start,_with_that_move_but_no_barrier_eV": {"r²SCAN": 0.61, "HSE06": 1.01, "DD-PBE0": 1.38, "HISS": 1.45, "HSE06, relaxed": 1.02}}}, "search": "64 relaxations at neighbouring places, 18 NEBs and 20 saddles, some of which may be the same", "hops": [{"hop": "the spare oxide ion moves on", "the_spare's_place_moves,_whichever_O_takes_it,_by_Å": 2.01, "saddles_on_the_way": 2, "film's_change": {"furthest_move": "O by 2.01 Å", "move_over_0.5_Å": "7 O, 2 Ga, 1 In and 2 Zn", "bonds_broken": "3 In–O, 3 Ga–O and 1 Zn–O", "bonds_made": "5 In–O, 1 Ga–O and 3 Zn–O"}, "saddle": {"its_unstable_mode_moves_most": "O", "moving_O's_metals": "Zn at 1.89 Å (4 O), Zn at 2.02 Å (5 O), In at 2.08 Å (6 O)", "atoms_within_3.5_Å_of_the_moving_O_xyz": "O 0.00 0.00 0.00; Zn -1.51 0.68 0.92; Zn 0.22 -0.33 -1.98; In 1.81 -0.91 0.44; O 0.99 -2.10 -1.14; O -2.24 1.44 -0.66; O 2.65 0.31 -1.05; O 2.11 0.67 2.04; O -1.07 0.34 2.81; O 0.50 1.56 -2.58; Zn -0.38 -3.04 -0.11; Zn -0.81 -1.56 2.63; O -1.72 -2.53 1.19; O 1.14 -2.04 2.36; In 2.02 2.35 -1.31", "imaginary_wavenumber_cm⁻¹": 40}, "end": {"it_is": "an oxide ion", "its_anions": [{"atom": "O", "its_metals_(and_how_many_O_each_has)": "Zn at 1.95 Å (4 O), Zn at 2.07 Å (5 O), In at 2.10 Å (6 O), Zn at 2.12 Å (5 O)", "Bader_charge_e": -1.29}]}, "end_over_the_start_eV": {"r²SCAN": 0.31, "HSE06": 0.4, "DD-PBE0": 0.41, "HISS": 0.51, "HSE06, relaxed": 0.4}, "barrier_eV": {"r²SCAN": 0.52, "HSE06": 0.62, "DD-PBE0": 0.64, "HISS": 0.76, "HSE06, relaxed": 0.62}, "barrier's_range_across_methods": {"eV": 0.24, "percent_of_their_mean": 38}, "zero-point_change_eV": -0.05, "rates": {"100 °C": {"prefactor_THz": 25.0, "log10_of_the_rate_per_second": {"HSE06": 5.0, "DD-PBE0": 4.8, "HISS": 3.2, "HSE06, relaxed": 5.0}, "range_in_decades": 1.9}, "250 °C": {"prefactor_THz": 21.0, "log10_of_the_rate_per_second": {"HSE06": 7.4, "DD-PBE0": 7.2, "HISS": 6.0, "HSE06, relaxed": 7.3}, "range_in_decades": 1.3}, "400 °C": {"prefactor_THz": 20.0, "log10_of_the_rate_per_second": {"HSE06": 8.7, "DD-PBE0": 8.5, "HISS": 7.6, "HSE06, relaxed": 8.6}, "range_in_decades": 1.0}}, "notes": ["At the saddle, in r²SCAN, the highest filled level lies over the conduction edge or within 0.3 eV of it, so in a larger cell the band may take its electrons.", "Much of the cell rearranges on the way, so its barrier and prefactor may depend strongly on the cell's size."]}, {"hop": "the spare oxide ion moves on", "the_spare's_place_moves,_whichever_O_takes_it,_by_Å": 4.19, "saddles_on_the_way": 3, "film's_change": {"furthest_move": "O by 2.25 Å", "move_over_0.5_Å": "4 O, 1 Ga, 2 In and 2 Zn", "bonds_broken": "2 In–O, 2 Ga–O and 1 Zn–O", "bonds_made": "4 In–O, 1 Ga–O and 5 Zn–O"}, "saddle": {"its_unstable_mode_moves_most": "O", "moving_O's_metals": "In at 2.07 Å (5 O), In at 2.07 Å (6 O)", "atoms_within_3.5_Å_of_the_moving_O_xyz": "O 0.00 0.00 0.00; In 0.63 -1.97 0.04; In 0.35 1.41 -1.48; O 1.14 0.02 2.37; In 2.33 1.10 1.11; O 1.25 2.65 0.25; Zn -2.88 -0.67 0.60; In -0.69 0.63 2.93; O -1.01 0.53 -2.86; O 1.66 -1.96 -1.76; O -0.82 -2.72 -1.34; Zn -1.21 -1.38 -2.65; O -1.23 2.84 -0.88; O 2.45 1.15 -1.87; O -1.52 2.21 1.91; Ga -0.44 3.17 0.79; O -2.33 -0.62 2.43", "imaginary_wavenumber_cm⁻¹": 118}, "end": {"it_is": "an oxide ion", "its_anions": [{"atom": "O", "its_metals_(and_how_many_O_each_has)": "Zn at 1.89 Å (5 O), In at 2.09 Å (6 O), In at 2.09 Å (5 O)", "Bader_charge_e": -1.28}]}, "end_over_the_start_eV": {"r²SCAN": 0.28, "HSE06": 0.28, "DD-PBE0": 0.27, "HISS": 0.22, "HSE06, relaxed": 0.28}, "barrier_eV": {"r²SCAN": 0.67, "HSE06": 0.62, "DD-PBE0": 0.62, "HISS": 0.61, "HSE06, relaxed": 0.63}, "barrier's_range_across_methods": {"eV": 0.07, "percent_of_their_mean": 11}, "zero-point_change_eV": 0.0, "rates": {"100 °C": {"prefactor_THz": 1.9, "log10_of_the_rate_per_second": {"r²SCAN": 3.2, "HSE06": 3.9, "DD-PBE0": 3.9, "HISS": 4.1, "HSE06, relaxed": 3.8}, "range_in_decades": 0.9}, "250 °C": {"prefactor_THz": 2.0, "log10_of_the_rate_per_second": {"r²SCAN": 5.8, "HSE06": 6.3, "DD-PBE0": 6.3, "HISS": 6.5, "HSE06, relaxed": 6.3}, "range_in_decades": 0.7}, "400 °C": {"prefactor_THz": 2.0, "log10_of_the_rate_per_second": {"r²SCAN": 7.3, "HSE06": 7.7, "DD-PBE0": 7.7, "HISS": 7.8, "HSE06, relaxed": 7.6}, "range_in_decades": 0.5}}}], "barriers_of_the_other_hops_that_were_found,_in_r²SCAN_at_the_lower_cutoff_eV": [1.15, 1.64, 1.92], "notes": ["While its hops were searched, it settled 0.14 eV under the first search's lowest form, in r²SCAN, and they start from there."]}, {"charge": "0", "start": {"it_is": "a peroxide ion", "bonds": ["O–O at 1.478 Å"], "its_anions": [{"atom": "O", "its_metals_(and_how_many_O_each_has)": "In at 2.14 Å (5 O), In at 2.25 Å (6 O), In at 2.34 Å (6 O)", "Bader_charge_e": -0.76}, {"atom": "O", "its_metals_(and_how_many_O_each_has)": "In at 2.15 Å (6 O)", "Bader_charge_e": -0.65}]}, "other_charges'_lowest_forms,_with_electrons_at_the_conduction_edge": {"−1": {"away_Å": 5.3, "over_this_start,_with_that_move_but_no_barrier_eV": {"r²SCAN": -0.28, "HSE06": -0.26, "DD-PBE0": -0.64, "HISS": -0.71, "HSE06, relaxed": -0.32}}, "−2": {"away_Å": 5.1, "over_this_start,_with_that_move_but_no_barrier_eV": {"r²SCAN": -0.89, "HSE06": -1.26, "DD-PBE0": -2.01, "HISS": -2.16, "HSE06, relaxed": -1.33}}}, "search": "39 relaxations at neighbouring places, 23 NEBs and 32 saddles, some of which may be the same", "hops": [{"hop": "the O–O bond passes to another pair of O", "saddles_on_the_way": 3, "film's_change": {"furthest_move": "O by 2.02 Å", "move_over_0.5_Å": "1 O", "bonds_made": "1 In–O and 1 Ga–O"}, "saddle": {"its_unstable_mode_moves_most": "O", "bonds": ["O–O at 1.961 Å", "O–O at 1.860 Å"], "its_anions": [{"atom": "O", "its_metals_(and_how_many_O_each_has)": "In at 2.09 Å (6 O), In at 2.16 Å (6 O), In at 2.29 Å (7 O)", "Bader_charge_e": -1.07}, {"atom": "O", "its_metals_(and_how_many_O_each_has)": "In at 2.13 Å (5 O), In at 2.15 Å (6 O), In at 2.28 Å (6 O)", "Bader_charge_e": -0.98}, {"atom": "O", "its_metals_(and_how_many_O_each_has)": "In at 2.14 Å (6 O), In at 2.34 Å (6 O), In at 2.38 Å (7 O)", "Bader_charge_e": -0.71}], "moving_O's_metals": "In at 2.14 Å (6 O), In at 2.34 Å (6 O), In at 2.38 Å (7 O)", "atoms_within_3.5_Å_of_the_moving_O_xyz": "O 0.00 0.00 0.00; O -0.95 -1.57 0.31; O 0.86 1.70 -0.48; In 1.31 -1.69 0.05; In -0.81 2.08 0.71; In 0.15 0.53 -2.32; O 1.10 -1.34 -2.05; In -1.73 -0.72 2.13; O -2.62 0.79 0.85; O -0.44 0.95 2.67; In -2.68 -0.80 -0.66; O -1.95 0.57 -2.03; O 2.15 -1.29 2.06", "imaginary_wavenumber_cm⁻¹": 263}, "end": {"it_is": "a peroxide ion", "bonds": ["O–O at 1.512 Å"], "its_anions": [{"atom": "O", "its_metals_(and_how_many_O_each_has)": "In at 2.13 Å (5 O), In at 2.21 Å (7 O)", "Bader_charge_e": -0.72}, {"atom": "O", "its_metals_(and_how_many_O_each_has)": "In at 2.07 Å (5 O), In at 2.43 Å (7 O)", "Bader_charge_e": -0.71}]}, "end_over_the_start_eV": {"r²SCAN": 0.62, "HSE06": 0.65, "DD-PBE0": 0.65, "HISS": 0.68}, "barrier_eV": {"r²SCAN": 0.97, "HSE06": 1.38, "DD-PBE0": 1.43, "HISS": 1.72, "HSE06, relaxed": 1.38}, "barrier's_range_across_methods": {"eV": 0.74, "percent_of_their_mean": 54}, "zero-point_change_eV": -0.03, "rates": {"100 °C": {"prefactor_THz": 5.2, "log10_of_the_rate_per_second": {"r²SCAN": -0.5, "HSE06": -5.9, "DD-PBE0": -6.6, "HISS": -10.5, "HSE06, relaxed": -5.9}, "range_in_decades": 10.1}, "250 °C": {"prefactor_THz": 4.4, "log10_of_the_rate_per_second": {"r²SCAN": 3.3, "HSE06": -0.6, "DD-PBE0": -1.1, "HISS": -3.9, "HSE06, relaxed": -0.6}, "range_in_decades": 7.2}, "400 °C": {"prefactor_THz": 4.1, "log10_of_the_rate_per_second": {"r²SCAN": 5.3, "HSE06": 2.3, "DD-PBE0": 1.9, "HISS": -0.3, "HSE06, relaxed": 2.3}, "range_in_decades": 5.6}}, "notes": ["At the end, relaxing in HSE06 led to another structure, with a move of 0.7 Å, so that has no value."]}], "barriers_of_the_other_hops_that_were_found,_in_r²SCAN_at_the_lower_cutoff_eV": [1.15, 1.16, 1.28, 1.4, 1.56, 1.67, 1.93], "notes": ["In r²SCAN, HSE06, DD-PBE0, HISS and relaxed HSE06, another charge's lowest form lies under the top of every hop that was found, so it may sooner change its charge in a film that has free electrons. Doing so in place may take more."]}], "note_on_the_runs": "A run of rough relaxations has up to four, with the time of all and the steps of the longest.", "run_times": ["rough r²SCAN relaxations of a search, in our DFT code, 34 runs (169 atoms): 247 to 2,910 s each on 4 vCPUs (AMD EPYC, Intel Xeon).", "rough r²SCAN bands, with their saddles and descents, in our DFT code, 41 runs (169 atoms): 227 to 6,355 s each on 4 vCPUs (AMD EPYC, Intel Xeon).", "r²SCAN saddle search and single point, in our DFT code, 3 runs (169 atoms): 678 to 1,031 s each on 8 vCPUs (Intel Xeon).", "single points in HSE06, DD-PBE0, HISS, with the search for lower states, in our DFT code, 4 runs (169 atoms): 42 to 55 s each on one H100.", "HSE06 saddle search and single point, in our DFT code (169 atoms): 30 s on one H100.", "r²SCAN relaxation and single point, in our DFT code, 3 runs (169 atoms): 243 to 777 s each on 8 vCPUs (AMD EPYC, Intel Xeon).", "HSE06 relaxation and single point, in our DFT code (169 atoms): 1,475 s on 16 vCPUs (Intel Xeon).", "the whole cell's rough r²SCAN force constants, by finite differences, in our DFT code, 5 runs (169 atoms): 176 to 213 s each on one H100.", "single points in HSE06, DD-PBE0, HISS, with the search for lower states, in our DFT code, 2 runs (169 atoms): 790 to 1,526 s each on 16 vCPUs (AMD EPYC, Intel Xeon).", "HSE06 saddle search and single point, in our DFT code, 2 runs (169 atoms): 1,155 to 1,825 s each on 16 vCPUs (Intel Xeon).", "HSE06 relaxation and single point, in our DFT code, 2 runs (169 atoms): 21 to 26 s each on one H100."]}